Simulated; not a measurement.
{"material": "Pm-3m FeCo(110) on I23 Bi₁₂SiO₂₀(110)", "family": "metals on semiconductors and insulators", "design": {"substrate": "Bi12SiO20", "film": "FeCo", "fit": 1}, "method": "One abrupt interface between two stoichiometric slabs in vacuum, at 0 K, with the film strained to the substrate. Indices are on the axes of each space group's standard setting. Each crystal was relaxed beforehand in r²SCAN+rVV10 in VASP. The learned potential PET-MAD ranked its faces and endings, and with D3 chose the arrangement, and but for magnetic metals and some other magnets set the film's thinning and inner displacements and each slab's far face, which DFT holds as they are. r²SCAN+rVV10 in our DFT code (PAW, 480 eV, dipole correction) relaxed up to 6 Å on each side of the interface, and the same atoms of each slab alone, for up to three pairs of endings. The values are those of the pair with the highest work of separation less the cost of its two cuts, which is the potential's less what the bare slabs gain in DFT. Band edges are those of the unstrained bulk crystals in HSE06, plus any spin–orbit shift, lined up by the atoms' potentials in each slab's middle, and followed to the interface along any field there. The spin–orbit shifts of Bi₁₂SiO₂₀ are HSE06's own, on that build. They're how far the whole zone's edges move, against the mean potential, when the coupling is turned on.", "check_against_measurements": {"summary": "The barriers were compared with published measurements on 249 pairs, whatever face was measured and with a pair's two barriers related by its measured gap, and were 0.45 eV off for electrons and 0.53 for holes (root mean square), with the largest misses on wide gaps. Their differences between two substrates under one metal beat predicting none, though for electrons only narrowly without the gaps of over 5 eV, but those between two metals on one substrate didn't: they were 0.44 eV off against 0.38, though 70% of those measured at 0.2 eV or more had the right sign. The works were compared with those of 62 pairs, mostly from liquid drops on ceramics or glass and then raised by 28% (the median by which the solid metals' calculated surface energies exceed their liquids' measured surface tensions), and were 0.76 J/m² too high on average, most of all on nitrides, SiC and diamond, and their differences were worse than predicting none (1.04 against 0.54 J/m²). The dipole is unchecked. Where two metals' barriers were calculated to differ by 0.65 eV or more, the measured difference was typically a third of that, so a ranking of metals is the calculation's, and may not hold in real contacts. The 25 electron barriers that were calculated at 0.6 eV or less, with 1.5 eV or more for holes, were 0.5 eV too low on average. About a fifth of the library was added after this comparison: most of its magnets, ordered alloys and semimetals, every crystal of over 24 atoms, and those with Pr, Nd or a noble gas. Eleven electron barriers with those metals, seven of them Cr's, were then 0.77 eV off, or 0.43 without Cr on BN, which was 2.2 eV too low. Three more were stopped unfinished.", "properties": {"electron barrier": {"bar": "missed, with an error in a change of substrate of 0.63 eV, against a bar of 0.40 and 1.31 for predicting no change", "least_change_taken_as_resolved": "0.65 eV"}, "hole barrier": {"bar": "missed, with an error in a change of substrate of 0.80 eV, against a bar of 0.40 and 1.71 for predicting no change", "least_change_taken_as_resolved": "0.8 eV"}}, "failed": {"a barrier's change between two metals on one substrate": "an error of 0.44 eV, against a bar of 0.40 and 0.38 for predicting no change", "work of separation": "an error in a change of 1.04 J/m², against a bar of 0.45 and 0.54 for predicting no change"}}, "known_limit": "Against measurements of liquid metals on crystals with a gap, this method's works of separation did worse than predicting no change. They are those of ideal, clean faces, and can be many times the measured ones, above all on diamond, SiC and nitrides.", "warnings": ["Only those faces of Bi₁₂SiO₂₀ that have small cells were tried, so it may have one of lower energy.", "Nothing tests how far the two crystals would react in time, or whether this interface could be grown. Other faces, endings or oxygen contents can give very different values."], "caution": "Some of these results are doubtful; see the notes after them.", "substrate": {"formula": "Bi12SiO20", "space_group": "I23", "lattice_lengths_A": [10.07, 10.07, 10.07], "face": "(110)", "cells_in_the_ending": 1, "outer_planes_before_relaxing": "Bi, O₄ at 0.9 Å, Bi₂ at 1.3 Å, O₂ at 1.9 Å (the cut goes through a plane of Bi₂, and leaves it partly filled, with Bi)", "on_the_relaxed_bare_face": "each element's outermost atom lies at a depth of 0.0 Å for Bi, 0.3 Å for O and 3.3 Å for Si", "hse06_gap_eV": 3.2, "r2scan_rvv10_gap_without_spin_orbit_coupling_eV": 2.82, "spin_orbit_coupling_included": true, "bare_ionisation_energy_eV": 6.2, "bare_electron_affinity_eV": 3.0}, "film": {"formula": "FeCo", "space_group": "Pm-3m", "lattice_lengths_A": [2.828, 2.828, 2.828], "face": "(110)", "cells_in_the_ending": 1, "outer_planes_before_relaxing": "FeCo, FeCo at 2.0 Å", "on_the_relaxed_bare_face": "each element's outermost atom lies at a depth of 0.0 Å for Fe and 0.1 Å for Co", "note": "The lattice lengths are the unstrained crystal's, and the bare levels the strained film's.", "bare_work_function_eV": 4.92}, "fit": "6 cells of FeCo(110) on 1 of Bi₁₂SiO₂₀(110), with [2-2-1] along [1-1-1], in 71.7 Å² and 171 atoms; the film is strained by +2.8% and +2.8% in the plane and −3.1% along its normal", "values": {"electron_barrier_eV": 1.28, "hole_barrier_eV": 1.92, "work_of_separation_J_per_m2": 1.71, "shortest_distance_across_A": 1.87, "interface_dipole_eV": 0.64}, "standard_errors": {}, "definitions": {"electron_barrier_eV": "The substrate's conduction edge less the Fermi level.", "hole_barrier_eV": "The Fermi level less the substrate's valence edge.", "work_of_separation_J_per_m2": "The energy to part the interface into two relaxed slabs, with the film still strained.", "shortest_distance_across_A": "The shortest distance between an atom of the substrate and one of the film.", "interface_dipole_eV": "How far joining raises the film's levels against the substrate's, from where a common vacuum level puts them."}, "search": ["the learned potential PET-MAD, with D3's dispersion, relaxed 32 placings, and has a work of separation of 2.57 J/m² for this one", "Bi₁₂SiO₂₀ ends, before relaxing and in one cell of its face, in Bi, O₄ at 0.9 Å, Bi₂ at 1.3 Å, O₂ at 1.9 Å (the cut goes through a plane of Bi₂, and leaves it partly filled, with Bi)", "FeCo ends, before relaxing and in one cell of its face, in FeCo, FeCo at 2.0 Å", "the potential has no spin, and was given Cr in place of Fe and Ni in place of Co", "in the search, ferromagnetic FeCo kept its bulk's structure throughout"], "other_endings": [], "bonding": "shortest distance across 1.87 Å (Fe–O, the film's atom first); contacts within 1.17 times their covalent radii and 0.7 Å of both atoms' shortest: Fe–O 8.4 per nm² at 1.87–1.94 Å, Co–O 5.6 per nm² at 1.90–2.16 Å, Co–Bi 2.8 per nm² at 2.69–2.70 Å, Fe–Bi 1.4 per nm² at 2.88 Å", "structure": {"cell_A": [[8.721, 0.0, 0.0], [-2.907, 8.222, 0.0], [0.0, 0.0, 46.08]], "symbols": "Bi O O O O Bi Bi O O O Bi Bi Bi O Si O O O O O Bi Bi Bi O O O Bi Bi O O O O Bi Bi O O O O Bi Bi O O O Bi Bi Bi O Si O O O O O Bi Bi Bi O O O Bi Bi O O O O Bi Bi O O O O Bi Bi O O O Bi Bi Bi O Si O O O O O Bi Bi Bi O O O Bi Bi O O O O Bi Fe Co Fe Co Fe Co Fe Co Fe Co Fe Co Fe Co Fe Co Fe Co Fe Co Fe Co Fe Co Fe Co Fe Co Fe Co Fe Co Fe Co Fe Co Fe Co Fe Co Fe Co Fe Co Fe Co Fe Co Fe Co Fe Co Fe Co Fe Co Fe Co Fe Co Fe Co Fe Co Fe Co Fe Co Fe Co Fe Co", "substrate_atoms": 99, "positions_from_the_learned_potential_A": [[3.47, 3.19, 6.89], [1.59, 1.89, 7.18], [2.06, 4.57, 7.49], [1.92, 7.92, 7.57], [-1.05, 3.58, 7.71], [2.67, 0.12, 8.04], [6.58, 5.4, 8.08], [4.86, 4.26, 8.23], [3.65, 1.93, 8.68], [5.26, 7.29, 8.95], [0.71, 3.27, 8.69], [2.71, 6.47, 8.81], [5.87, 1.79, 9.17], [0.63, 5.91, 9.33], [5.8, 8.16, 10.2], [2.39, 8.22, 10.27], [6.92, 5.02, 10.17], [1.66, 0.06, 10.1], [8.1, 1.47, 10.21], [5.29, 2.65, 11.04], [-0.1, 6.06, 11.26], [5.06, 4.82, 11.34], [2.81, 2.0, 11.57], [5.4, 7.44, 11.62], [0.61, 4.08, 11.84], [2.28, 6.17, 12.08], [2.86, 8.16, 12.38], [-0.75, 2.69, 12.59], [3.64, 0.46, 12.73], [6.44, 4.75, 12.92], [3.53, 3.5, 12.97], [1.15, 1.62, 13.03], [-1.99, 7.75, 13.73], [2.15, 4.82, 13.82], [4.05, 5.73, 14.53], [7.94, 0.39, 14.58], [-0.58, 3.54, 14.63], [2.13, 7.7, 14.82], [5.69, 4.3, 14.96], [3.83, 1.31, 15.17], [2.13, 0.14, 15.49], [6.55, 6.06, 15.68], [2.36, 3.33, 15.99], [3.83, 7.39, 15.99], [-0.04, 2.27, 16.2], [-0.04, 6.02, 16.31], [6.55, 1.7, 16.47], [2.91, 4.11, 17.34], [-0.53, 4.11, 17.34], [4.05, 0.87, 17.34], [4.56, 4.11, 17.34], [2.36, 5.67, 17.34], [-0.58, 6.74, 18.2], [5.69, 1.96, 18.36], [2.15, 0.71, 18.48], [5.69, 6.07, 18.68], [2.36, 3.33, 18.68], [3.53, 8.19, 18.99], [-0.58, 2.05, 19.18], [-0.04, 4.04, 19.5], [2.15, 6.8, 19.71], [6.55, 4.57, 19.85], [3.53, 0.64, 20.04], [-2.28, 7.62, 20.09], [4.05, 5.73, 20.15], [3.83, 3.64, 20.85], [7.97, 0.71, 20.95], [1.15, 1.62, 21.65], [2.13, 4.5, 21.7], [2.33, 7.65, 21.75], [-0.78, 3.58, 21.94], [2.78, 0.19, 22.09], [6.73, 5.42, 22.29], [5.06, 4.25, 22.57], [3.62, 1.96, 22.82], [5.26, 7.4, 23.18], [0.94, 3.24, 23.14], [2.88, 6.41, 23.37], [5.73, 1.83, 23.43], [0.71, 5.88, 23.72], [0.06, 0.07, 24.41], [5.21, 0.02, 24.5], [6.89, 5.14, 24.6], [1.74, 0.09, 24.28], [8.15, 1.56, 24.31], [4.96, 2.77, 25.23], [-0.38, 6.51, 25.36], [5.53, 4.57, 26.29], [3.4, 1.61, 26.17], [5.75, 7.56, 25.89], [1.94, 3.06, 26.06], [3.71, 5.65, 25.97], [3.87, 7.77, 26.96], [-0.57, 2.65, 27.28], [1.13, 8.0, 28.33], [-1.53, 5.59, 28.48], [4.3, 2.83, 27.76], [1.36, 0.38, 28.5], [1.83, 4.94, 27.22], [1.36, 5.03, 39.19], [3.78, 4.35, 39.19], [3.3, 5.72, 37.25], [1.84, 3.66, 37.25], [1.36, 5.03, 35.32], [3.78, 4.35, 35.32], [3.3, 5.72, 33.38], [1.84, 3.66, 33.38], [1.36, 5.03, 31.44], [3.78, 4.35, 31.44], [3.3, 5.72, 29.5], [1.84, 3.66, 29.5], [6.2, 3.66, 39.19], [-0.09, 2.98, 39.19], [-0.58, 4.35, 37.25], [6.69, 2.29, 37.25], [6.2, 3.66, 35.32], [-0.09, 2.98, 35.32], [-0.58, 4.35, 33.38], [6.69, 2.29, 33.38], [6.2, 3.66, 31.44], [-0.09, 2.98, 31.44], [-0.58, 4.35, 29.5], [6.69, 2.29, 29.5], [2.33, 2.29, 39.19], [4.75, 1.61, 39.19], [4.27, 2.98, 37.25], [2.81, 0.92, 37.25], [2.33, 2.29, 35.32], [4.75, 1.61, 35.32], [4.27, 2.98, 33.38], [2.81, 0.92, 33.38], [2.33, 2.29, 31.44], [4.75, 1.61, 31.44], [4.27, 2.98, 29.5], [2.81, 0.92, 29.5], [7.17, 0.92, 39.19], [0.87, 0.24, 39.19], [0.39, 1.61, 37.25], [4.75, 7.77, 37.25], [7.17, 0.92, 35.32], [0.87, 0.24, 35.32], [0.39, 1.61, 33.38], [4.75, 7.77, 33.38], [7.17, 0.92, 31.44], [0.87, 0.24, 31.44], [0.39, 1.61, 29.5], [4.75, 7.77, 29.5], [0.39, 7.77, 39.19], [2.81, 7.09, 39.19], [5.23, 0.24, 37.25], [0.87, 6.4, 37.25], [0.39, 7.77, 35.32], [2.81, 7.09, 35.32], [5.23, 0.24, 33.38], [0.87, 6.4, 33.38], [0.39, 7.77, 31.44], [2.81, 7.09, 31.44], [5.23, 0.24, 29.5], [0.87, 6.4, 29.5], [5.23, 6.4, 39.19], [-1.06, 5.72, 39.19], [-1.55, 7.09, 37.25], [5.72, 5.03, 37.25], [5.23, 6.4, 35.32], [-1.06, 5.72, 35.32], [-1.55, 7.09, 33.38], [5.72, 5.03, 33.38], [5.23, 6.4, 31.44], [-1.06, 5.72, 31.44], [-1.55, 7.09, 29.5], [5.72, 5.03, 29.5]], "relaxed_positions_A": [[3.47, 3.19, 6.89], [1.59, 1.89, 7.18], [2.06, 4.57, 7.49], [1.92, 7.92, 7.57], [-1.05, 3.58, 7.71], [2.67, 0.12, 8.04], [6.58, 5.4, 8.08], [4.86, 4.26, 8.23], [3.65, 1.93, 8.68], [5.26, 7.29, 8.95], [0.71, 3.27, 8.69], [2.71, 6.47, 8.81], [5.87, 1.79, 9.17], [0.63, 5.91, 9.33], [5.8, 8.16, 10.2], [2.39, 8.22, 10.27], [6.92, 5.02, 10.17], [1.66, 0.06, 10.1], [8.1, 1.47, 10.21], [5.29, 2.65, 11.04], [-0.1, 6.06, 11.26], [5.06, 4.82, 11.34], [2.81, 2.0, 11.57], [5.4, 7.44, 11.62], [0.61, 4.08, 11.84], [2.28, 6.17, 12.08], [2.86, 8.16, 12.38], [-0.75, 2.69, 12.59], [3.64, 0.46, 12.73], [6.44, 4.75, 12.92], [3.53, 3.5, 12.97], [1.15, 1.62, 13.03], [-1.99, 7.75, 13.73], [2.15, 4.82, 13.82], [4.05, 5.73, 14.53], [7.94, 0.39, 14.58], [-0.58, 3.54, 14.63], [2.13, 7.7, 14.82], [5.69, 4.3, 14.96], [3.83, 1.31, 15.17], [2.13, 0.14, 15.49], [6.55, 6.06, 15.68], [2.36, 3.33, 15.99], [3.83, 7.39, 15.99], [-0.04, 2.27, 16.2], [-0.04, 6.02, 16.31], [6.55, 1.7, 16.47], [2.91, 4.11, 17.34], [-0.53, 4.11, 17.34], [4.05, 0.87, 17.34], [4.56, 4.11, 17.34], [2.36, 5.67, 17.34], [-0.58, 6.74, 18.2], [5.69, 1.96, 18.36], [2.15, 0.71, 18.48], [5.69, 6.07, 18.68], [2.36, 3.33, 18.68], [3.53, 8.19, 18.99], [-0.58, 2.05, 19.18], [-0.04, 4.04, 19.5], [2.15, 6.8, 19.71], [6.55, 4.57, 19.85], [3.53, 0.64, 20.04], [-2.28, 7.62, 20.09], [4.05, 5.73, 20.15], [3.83, 3.64, 20.85], [7.97, 0.71, 20.95], [1.15, 1.62, 21.65], [2.13, 4.5, 21.7], [2.33, 7.65, 21.75], [-0.78, 3.58, 21.94], [2.78, 0.19, 22.09], [6.73, 5.42, 22.29], [5.08, 4.23, 22.57], [3.61, 1.96, 22.79], [5.23, 7.39, 23.13], [0.95, 3.24, 23.12], [2.84, 6.41, 23.38], [5.71, 1.86, 23.41], [0.66, 5.86, 23.72], [0.02, 0.03, 24.38], [5.11, 0.02, 24.47], [6.85, 5.13, 24.63], [1.69, 0.02, 24.26], [8.15, 1.53, 24.34], [5.09, 2.72, 25.27], [-0.41, 6.51, 25.39], [5.46, 4.66, 26.26], [3.68, 1.38, 26.26], [5.65, 7.46, 25.82], [2.31, 2.94, 26.05], [3.58, 5.73, 25.98], [3.84, 7.86, 26.96], [-0.53, 2.62, 27.14], [1.1, 7.57, 28.1], [-1.76, 5.47, 28.21], [4.88, 2.02, 28.02], [1.31, 0.38, 28.24], [1.81, 4.74, 27.03], [1.11, 4.93, 39.22], [3.53, 4.24, 39.22], [3.05, 5.61, 37.29], [1.59, 3.56, 37.29], [1.11, 4.93, 35.35], [3.53, 4.24, 35.35], [3.05, 5.61, 33.39], [1.6, 3.56, 33.38], [1.11, 4.93, 31.39], [3.52, 4.24, 31.43], [3.13, 5.57, 29.46], [1.57, 3.58, 29.46], [5.95, 3.56, 39.22], [-0.34, 2.87, 39.22], [-0.83, 4.24, 37.29], [6.44, 2.19, 37.29], [5.95, 3.56, 35.35], [-0.34, 2.87, 35.35], [-0.82, 4.24, 33.37], [6.44, 2.19, 33.38], [5.96, 3.56, 31.38], [-0.33, 2.86, 31.38], [-0.85, 4.26, 29.41], [6.48, 2.19, 29.47], [2.08, 2.19, 39.22], [4.5, 1.5, 39.22], [4.02, 2.87, 37.29], [2.56, 0.82, 37.29], [2.08, 2.19, 35.35], [4.5, 1.5, 35.35], [4.02, 2.87, 33.39], [2.57, 0.82, 33.38], [2.09, 2.19, 31.38], [4.51, 1.52, 31.41], [4.02, 2.95, 29.39], [2.63, 0.78, 29.54], [6.92, 0.82, 39.22], [0.63, 0.13, 39.22], [0.14, 1.5, 37.29], [4.5, 7.67, 37.29], [6.92, 0.82, 35.35], [0.63, 0.13, 35.35], [0.14, 1.51, 33.37], [4.5, 7.67, 33.39], [6.92, 0.84, 31.4], [0.63, 0.12, 31.43], [0.19, 1.42, 29.38], [4.45, 7.61, 29.57], [0.14, 7.67, 39.22], [2.56, 6.98, 39.22], [4.99, 0.13, 37.29], [0.63, 6.3, 37.29], [0.14, 7.67, 35.35], [2.56, 6.98, 35.35], [4.99, 0.14, 33.38], [0.63, 6.29, 33.39], [0.14, 7.66, 31.41], [2.56, 6.98, 31.43], [5.03, 0.15, 29.45], [0.64, 6.33, 29.49], [4.99, 6.3, 39.22], [-1.31, 5.61, 39.22], [-1.8, 6.98, 37.29], [5.47, 4.93, 37.29], [4.99, 6.3, 35.35], [-1.31, 5.61, 35.35], [-1.79, 6.98, 33.38], [5.48, 4.92, 33.39], [5.0, 6.29, 31.43], [-1.3, 5.62, 31.41], [-1.86, 7.04, 29.31], [5.46, 4.96, 29.54]], "largest_force_eV_per_A": 0.259}, "notes_on_the_results": {"warnings": ["Bi₁₂SiO₂₀'s bare levels, and so the dipole, are those of its partly filled plane, and may be far from a real surface's. So may the line-up, where the crystals hardly bond.", "The joined cell has rearranged, moving an atom of O in Bi₁₂SiO₂₀ by 2.2 Å, and another search could end elsewhere.", "The crystals have begun to react or mix, and the values include that. These atoms have lost at least half of their shortest bonds to their own crystal, and are bonded to the other: 1 Bi of Bi₁₂SiO₂₀ (from O to Fe), 2 O of Bi₁₂SiO₂₀ (from Bi to Fe) and 1 O of Bi₁₂SiO₂₀ (from Bi to Co).", "Relaxation hadn't settled in the joined cell (0.26 eV/Å).", "The comparison with measurements had no search of the whole zone, and took every spin–orbit shift from r²SCAN, so it doesn't test how the edges of Bi₁₂SiO₂₀ are found here."]}, "run_times": ["structure search with the learned potential PET-MAD and D3 (171 atoms): 767 s on 16 vCPUs (AMD EPYC).", "r²SCAN+rVV10 potentials and edges of a bulk crystal in our DFT code (33 atoms): 11 s on 16 vCPUs (AMD EPYC).", "HSE06 band edges of a bulk crystal in our DFT code (33 atoms): 18 s on 60 vCPUs (AMD EPYC).", "r²SCAN+rVV10 relaxation of a slab in our DFT code, 5 runs (72 to 171 atoms): 132 to 3,697 s each on 16 vCPUs (Intel Xeon).", "r²SCAN+rVV10 single point of a slab in our DFT code (171 atoms): 568 s on 60 vCPUs (AMD EPYC).", "r²SCAN+rVV10 single point of a slab in our DFT code, 2 runs (72 to 99 atoms): 175 to 237 s each on 16 vCPUs (Intel Xeon).", "HSE06 band edges of Bi₁₂SiO₂₀, at listed points and over the zone, in our DFT code (33 atoms): 38 s on 16 vCPUs (AMD EPYC).", "HSE06 band edges of Bi₁₂SiO₂₀ over the zone, without and with spin–orbit coupling, each started from r²SCAN, in our DFT code (33 atoms): 369 s on 16 vCPUs (Intel Xeon)."]}